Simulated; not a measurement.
{"series": "Adsorption of BCl3 on α-Al₂O₃(1-102)", "what_changes": "how the surface is ended", "about": "These values are gathered from the members' own records, and the series may have further members that aren't given here. A pair of members is compared in the methods that have both. The methods disagree on it if two put it in opposite orders, each by more than any stated margin, and it's otherwise too close to tell if one is within that margin. Signs are counted likewise. A percentage is null where the mean size is within the margin. Agreement between methods doesn't show that they're right.", "quantities": [{"quantity": "adsorption energy, in eV", "methods_and_checks": ["Plane-wave PAW DFT, with one adsorbate in a periodic slab's cell. A learned potential proposed the poses, r²SCAN+rVV10 relaxed the best, and the other functionals took its lowest structure, which they relaxed again on metals and left as it was elsewhere, so another form may be lower in them. Each value is for the lowest structure found in which the adsorbate stays whole, counted from the clean slab and the free adsorbate, and is negative for binding. A member that reacted in every start, or in effect in its lowest structure, is missing. Reactions weren't searched for and no barrier was calculated, so a member with no remark on a lower product may be only metastable too. Members can also differ in their cell, as each one's coverage shows, and unlike surfaces in their slab's thickness and in how fully they're ended."], "members": [{"member": "bare α-Al₂O₃(1-102)", "note": "0.8 per nm²; B bonded to the surface's O at 1.42 Å; its class is unchecked against measurements", "r²SCAN+rVV10": -2.74, "rev-vdW-DF2": -2.49, "RPBE-D3": -2.31, "HSE06-D3": -2.9, "ωB97M-V": -2.86}, {"member": "fluorinated α-Al₂O₃(1-102), with 8.2 terminal F and 8.2 bridging F per nm²", "note": "0.8 per nm²; Cl bonded to the surface's Al at 2.22 Å, with 1 B–Cl bond much stretched, with 2 Al–O and 1 Al–F bonds of the slab opened; counted from a metastable form of the clean slab; its class is unchecked against measurements; its own record has a doubt", "r²SCAN+rVV10": -0.81, "rev-vdW-DF2": -0.58, "RPBE-D3": -0.39, "HSE06-D3": -0.74, "ωB97M-V": -0.84}, {"member": "hydroxylated α-Al₂O₃(1-102), with 4.1 terminal OH and 4.1 bridging OH per nm²", "note": "0.8 per nm²; B bonded to the surface's O at 1.46 Å, hydrogen-bonded; counted from a metastable form of the clean slab; its class is unchecked against measurements", "r²SCAN+rVV10": -1.89, "rev-vdW-DF2": -1.61, "RPBE-D3": -1.52, "HSE06-D3": -2.02, "ωB97M-V": -1.96}], "agreement": {"margin": 0.05, "all methods": {"on_each_member's_sign": {"agree": 3, "disagree": 0}, "on_each_pair's_order": {"agree": 3, "disagree": 0}}, "rev-vdW-DF2 against r²SCAN+rVV10": {"on_each_member's_sign": {"agree": 3, "disagree": 0}, "on_each_pair's_order": {"agree": 3, "disagree": 0}, "mean_difference": 0.253, "mean_absolute_difference_as_percent_of_the_mean_size": 14.0, "mean_absolute_difference_in_changes_between_members_as_percent_of_their_mean_size": 2.6}, "RPBE-D3 against r²SCAN+rVV10": {"on_each_member's_sign": {"agree": 3, "disagree": 0}, "on_each_pair's_order": {"agree": 3, "disagree": 0}, "mean_difference": 0.407, "mean_absolute_difference_as_percent_of_the_mean_size": 22.4, "mean_absolute_difference_in_changes_between_members_as_percent_of_their_mean_size": 3.1}, "HSE06-D3 against r²SCAN+rVV10": {"on_each_member's_sign": {"agree": 3, "disagree": 0}, "on_each_pair's_order": {"agree": 3, "disagree": 0}, "mean_difference": -0.0733, "mean_absolute_difference_as_percent_of_the_mean_size": 6.6, "mean_absolute_difference_in_changes_between_members_as_percent_of_their_mean_size": 11.9}, "ωB97M-V against r²SCAN+rVV10": {"on_each_member's_sign": {"agree": 3, "disagree": 0}, "on_each_pair's_order": {"agree": 3, "disagree": 0}, "mean_difference": -0.0733, "mean_absolute_difference_as_percent_of_the_mean_size": 4.0, "mean_absolute_difference_in_changes_between_members_as_percent_of_their_mean_size": 4.7}}}]}